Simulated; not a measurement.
{"material": "F-43m CuBr(110) on I-4 BAsO₄(100)", "family": "junctions of semiconductors and insulators", "design": {"substrate": "BAsO4", "film": "CuBr", "fit": 1}, "method": "One abrupt interface between two stoichiometric slabs in vacuum, at 0 K, with the film strained to the substrate. Indices are on the axes of each space group's standard setting. Each crystal was relaxed beforehand in r²SCAN+rVV10 in VASP. The learned potential PET-MAD ranked its faces and endings, and with D3 chose the arrangement, and but for magnetic metals and some other magnets set the film's thinning and inner displacements and each slab's far face, which DFT holds as they are. r²SCAN+rVV10 in our DFT code (PAW, 480 eV, dipole correction) relaxed up to 6 Å on each side of the interface, and the same atoms of each slab alone, for up to three pairs of endings. The values are those of the pair with the highest work of separation less the cost of its two cuts, which is the potential's less what the bare slabs gain in DFT. Band edges are those of the unstrained bulk crystals in HSE06, plus any spin–orbit shift from r²SCAN in VASP, lined up by the atoms' potentials in each slab's middle, and followed to the interface along any field there.", "check_against_measurements": {"summary": "The valence offsets were compared with published measurements on 103 pairs, whatever face was measured, and the conduction offsets on 40, many of them derived from measured gaps. They were 0.91 and 0.93 eV off (root mean square). Half of the valence offsets were within 0.38 eV, but 19 missed by over 1 eV, and the worst by 3.9 eV. Sorted afterwards, those with a face that is said to be made neutral by a partly filled plane, or with a warning of a field, did no better than predicting no change, and those with a gap of over 6 eV were about 1.2 eV off. The work and the dipole are unchecked. About a fifth of the library was added after this comparison: most of its magnets, ordered alloys and semimetals, every crystal of over 24 atoms, and those with Pr, Nd or a noble gas.", "properties": {"valence offset": {"bar": "missed, with a mean error in a change of 0.92 eV, against a bar of 0.35 and 1.76 for predicting no change", "least_change_taken_as_resolved": "0.95 eV"}, "conduction offset": {"bar": "missed, with a mean error in a change of 0.70 eV, against a bar of 0.35 and 1.42 for predicting no change", "least_change_taken_as_resolved": "0.95 eV"}}}, "known_limit": "Our DFT code often warns that a k-mesh, which is shifted off Γ, lacks the crystal's symmetry. For 107 bulk crystals with that warning, the HSE06 gaps were within 0.1 eV of VASP's. Its effect on the slabs is untested.", "warnings": ["Nothing tests how far the two crystals would react in time, or whether this interface could be grown. Other faces, endings or oxygen contents can give very different values."], "caution": "Some of these results are doubtful; see the notes after them.", "substrate": {"formula": "BAsO4", "space_group": "I-4", "lattice_lengths_A": [4.447, 4.447, 6.805], "face": "(100)", "cells_in_the_ending": 1, "outer_planes_before_relaxing": "O, O at 0.5 Å, BAs at 1.2 Å, O₂ at 2.1 Å (the cut goes through a plane of O₃, and leaves it partly filled, with O)", "on_the_relaxed_bare_face": "each element's outermost atom lies at a depth of 0.0 Å for O, 1.1 Å for As and 1.6 Å for B", "hse06_gap_eV": 6.74, "r2scan_rvv10_gap_without_spin_orbit_coupling_eV": 5.36, "spin_orbit_coupling_included": true, "bare_ionisation_energy_eV": 11.2, "bare_electron_affinity_eV": 4.46}, "film": {"formula": "CuBr", "space_group": "F-43m", "lattice_lengths_A": [5.624, 5.624, 5.624], "face": "(110)", "cells_in_the_ending": 1, "outer_planes_before_relaxing": "CuBr, CuBr at 2.0 Å", "on_the_relaxed_bare_face": "each element's outermost atom lies at a depth of 0.0 Å for Br and 1.1 Å for Cu", "note": "The lattice lengths are the unstrained crystal's, and the bare levels the strained film's.", "hse06_gap_eV": 2.19, "r2scan_rvv10_gap_without_spin_orbit_coupling_eV": 0.88, "spin_orbit_coupling_included": true, "bare_ionisation_energy_eV": 5.79, "bare_electron_affinity_eV": 3.6}, "fit": "4 cells of CuBr(110) on 3 of BAsO₄(100), with [1-10] along [011], in 90.8 Å² and 258 atoms; the film is strained by +4.8% and −3.1% in the plane and −0.8% along its normal", "values": {"valence_offset_eV": 5.53, "conduction_offset_eV": 0.97, "work_of_separation_J_per_m2": 0.06, "shortest_distance_across_A": 1.96, "interface_dipole_eV": 0.11, "alignment": "staggered (type II), with the lower conduction edge in BAsO₄ and the higher valence edge in CuBr"}, "standard_errors": {"valence_offset_eV": 0.2, "conduction_offset_eV": 0.2, "interface_dipole_eV": 0.2}, "definitions": {"valence_offset_eV": "The film's valence edge less the substrate's.", "conduction_offset_eV": "The film's conduction edge less the substrate's.", "work_of_separation_J_per_m2": "The energy to part the interface into two relaxed slabs, with the film still strained.", "shortest_distance_across_A": "The shortest distance between an atom of the substrate and one of the film.", "interface_dipole_eV": "How far joining raises the film's levels against the substrate's, from where a common vacuum level puts them.", "standard_errors": "Rough allowances for tied endings, a field in a slab, charge in r²SCAN's bands or a semimetal's gap on the k-mesh. They aren't statistical, and leave out the method's own error."}, "search": ["the learned potential PET-MAD, with D3's dispersion, relaxed 32 placings, and has a work of separation of 0.35 J/m² for this one", "BAsO₄ ends, before relaxing and in one cell of its face, in O, O at 0.5 Å, BAs at 1.2 Å, O₂ at 2.1 Å (the cut goes through a plane of O₃, and leaves it partly filled, with O)", "CuBr ends, before relaxing and in one cell of its face, in CuBr, CuBr at 2.0 Å"], "other_endings": [], "bonding": "shortest distance across 1.96 Å (Cu–O, the film's atom first); contacts within 1.17 times their covalent radii and 0.7 Å of both atoms' shortest: Cu–O 3.3 per nm² at 1.96–2.27 Å", "structure": {"cell_A": [[4.447, 6.805, 0.0], [-8.894, 6.805, 0.0], [0.0, 0.0, 57.6]], "symbols": "O O B As O O O O B As O O O O B As O O O O B As O O O O B As O O O O B As O O O O B As O O O O B As O O O O B As O O O O B As O O O O B As O O O O B As O O O O B As O O O O B As O O O O B As O O O O B As O O O O B As O O O O B As O O O O B As O O O O B As O O O O B As O O O O B As O O O O B As O O O O B As O O O O B As O O O O B As O O O O B As O O Cu Br Cu Br Cu Br Cu Br Cu Br Cu Br Cu Br Cu Br Cu Br Cu Br Cu Br Cu Br Cu Br Cu Br Cu Br Cu Br Cu Br Cu Br Cu Br Cu Br Cu Br Cu Br Cu Br Cu Br Cu Br Cu Br Cu Br Cu Br Cu Br Cu Br Cu Br Cu Br Cu Br Cu Br Cu Br Cu Br Cu Br Cu Br Cu Br Cu Br Cu Br Cu Br Cu Br Cu Br Cu Br Cu Br Cu Br Cu Br", "substrate_atoms": 162, "positions_from_the_learned_potential_A": [[-1.49, 10.86, 6.76], [-3.52, 12.74, 7.45], [-4.31, 6.54, 8.4], [-2.17, 11.75, 7.9], [-5.6, 6.2, 8.64], [-3.75, 7.59, 9.1], [-2.9, 11.06, 9.3], [-1.25, 9.41, 9.58], [-2.23, 10.25, 10.28], [-4.48, 8.53, 10.33], [-3.24, 9.44, 11.01], [-1.5, 11.01, 11.31], [-0.73, 7.6, 11.55], [-3.45, 12.81, 11.81], [-4.45, 6.8, 12.54], [-6.67, 5.1, 12.54], [-5.44, 6.01, 13.27], [-3.71, 7.6, 13.53], [-2.96, 11.01, 13.77], [-1.23, 9.41, 14.03], [-2.22, 10.21, 14.76], [-4.45, 8.51, 14.76], [-3.22, 9.41, 15.5], [-1.49, 11.01, 15.76], [-0.73, 7.6, 16.0], [-3.46, 12.81, 16.25], [-4.45, 6.8, 16.99], [-2.22, 11.91, 16.99], [-5.44, 6.01, 17.72], [-3.71, 7.6, 17.98], [-2.96, 11.01, 18.22], [-1.23, 9.41, 18.48], [-2.22, 10.21, 19.21], [-4.45, 8.51, 19.21], [-3.22, 9.41, 19.95], [-1.49, 11.01, 20.2], [-0.73, 7.6, 20.44], [-3.46, 12.81, 20.7], [-4.46, 6.79, 21.41], [-2.23, 11.9, 21.42], [-5.45, 6.0, 22.16], [-3.72, 7.56, 22.45], [-2.96, 11.0, 22.66], [-1.25, 9.41, 22.92], [-2.25, 10.21, 23.64], [-4.44, 8.51, 23.63], [-3.23, 9.4, 24.39], [-1.54, 11.01, 24.65], [-0.68, 7.6, 24.88], [-7.7, 6.27, 25.17], [-4.6, 6.55, 25.62], [-2.33, 11.79, 25.94], [-5.4, 5.87, 26.52], [-3.18, 10.91, 27.01], [-5.94, 10.86, 6.76], [0.92, 5.93, 7.45], [-4.31, 13.34, 8.4], [2.28, 4.95, 7.9], [3.29, 6.2, 8.64], [-8.19, 7.59, 9.1], [1.55, 4.26, 9.3], [-5.69, 9.41, 9.58], [2.21, 3.44, 10.28], [-0.03, 1.73, 10.33], [1.21, 2.64, 11.01], [-5.95, 11.01, 11.31], [-5.18, 7.6, 11.55], [0.99, 6.01, 11.81], [0.0, 0.0, 12.54], [2.22, 5.1, 12.54], [3.46, 6.01, 13.27], [-8.16, 7.6, 13.53], [1.49, 4.2, 13.77], [-5.68, 9.41, 14.03], [2.22, 3.4, 14.76], [0.0, 1.7, 14.76], [1.23, 2.6, 15.5], [-5.94, 11.01, 15.76], [-5.18, 7.6, 16.0], [0.99, 6.01, 16.25], [0.0, 0.0, 16.99], [2.22, 5.1, 16.99], [3.46, 6.01, 17.72], [-8.16, 7.6, 17.98], [1.49, 4.2, 18.22], [-5.68, 9.41, 18.48], [2.22, 3.4, 19.21], [0.0, 1.7, 19.21], [1.23, 2.6, 19.95], [-5.94, 11.01, 20.2], [-5.18, 7.6, 20.44], [0.99, 6.01, 20.7], [4.44, 6.81, 21.41], [2.23, 5.12, 21.41], [3.46, 6.01, 22.16], [-8.16, 7.63, 22.41], [1.51, 4.22, 22.66], [-5.69, 9.4, 22.94], [2.23, 3.44, 23.65], [0.03, 1.79, 23.58], [1.23, 2.64, 24.39], [-5.93, 11.04, 24.64], [-5.16, 7.59, 24.9], [1.2, 6.22, 25.26], [-4.53, 13.43, 25.48], [2.28, 5.03, 25.97], [3.64, 5.98, 26.44], [1.69, 4.19, 27.22], [-1.49, 4.06, 6.76], [-3.52, 5.93, 7.45], [0.14, 6.54, 8.4], [-2.17, 4.95, 7.9], [-1.15, 6.2, 8.64], [0.7, 7.59, 9.1], [-2.9, 4.26, 9.3], [-1.25, 2.6, 9.58], [-2.23, 3.44, 10.28], [-0.03, 8.53, 10.33], [-3.24, 2.64, 11.01], [-1.5, 4.21, 11.31], [-0.73, 0.8, 11.55], [-3.45, 6.01, 11.81], [0.0, 6.8, 12.54], [-2.22, 5.1, 12.54], [-0.99, 6.01, 13.27], [0.73, 7.6, 13.53], [-2.96, 4.2, 13.77], [-1.23, 2.6, 14.03], [-2.22, 3.4, 14.76], [-0.0, 8.51, 14.76], [-3.22, 2.6, 15.5], [-1.49, 4.2, 15.76], [-0.73, 0.8, 16.0], [-3.46, 6.01, 16.25], [0.0, 6.8, 16.99], [-2.22, 5.1, 16.99], [-0.99, 6.01, 17.72], [0.73, 7.6, 17.98], [-2.96, 4.2, 18.22], [-1.23, 2.6, 18.48], [-2.22, 3.4, 19.21], [0.0, 8.51, 19.21], [-3.22, 2.6, 19.95], [-1.49, 4.2, 20.2], [-0.73, 0.8, 20.44], [-3.46, 6.01, 20.7], [-0.01, 6.79, 21.41], [-2.23, 5.11, 21.42], [-1.0, 6.01, 22.16], [0.74, 7.59, 22.42], [-2.97, 4.26, 22.7], [-1.24, 2.69, 22.94], [-2.26, 3.45, 23.68], [0.01, 8.53, 23.6], [-3.24, 2.61, 24.39], [-1.58, 4.23, 24.74], [-0.7, 0.86, 24.83], [-3.28, 6.26, 25.41], [-0.07, 6.58, 25.56], [-2.22, 5.05, 26.08], [-0.82, 5.95, 26.54], [-2.86, 4.22, 27.33], [-0.01, 9.85, 49.69], [-0.64, 7.85, 50.84], [-4.26, 10.18, 48.88], [-1.87, 11.11, 48.77], [-0.52, 10.09, 47.08], [-0.54, 7.67, 46.72], [-3.8, 10.0, 44.88], [-1.55, 10.96, 44.88], [-0.46, 10.0, 42.9], [-0.44, 7.56, 42.91], [-3.8, 10.0, 40.93], [-1.55, 10.96, 40.94], [-0.46, 10.0, 38.96], [-0.44, 7.56, 38.96], [-3.8, 10.0, 36.99], [-1.55, 10.96, 36.99], [-0.46, 10.0, 35.01], [-0.44, 7.56, 35.02], [-3.84, 10.03, 32.96], [-1.69, 11.13, 33.24], [-0.78, 9.86, 31.39], [-0.7, 7.54, 31.13], [-3.38, 10.26, 28.9], [-5.66, 4.39, 29.45], [-4.45, 13.25, 49.69], [-5.09, 11.25, 50.84], [0.19, 6.77, 48.88], [2.57, 7.71, 48.77], [3.93, 6.68, 47.08], [-4.99, 11.07, 46.72], [0.65, 6.6, 44.88], [2.9, 7.56, 44.88], [3.98, 6.6, 42.9], [-4.89, 10.96, 42.91], [0.65, 6.6, 40.93], [2.9, 7.56, 40.94], [3.98, 6.6, 38.96], [-4.89, 10.96, 38.96], [0.65, 6.6, 36.99], [2.9, 7.56, 36.99], [3.98, 6.6, 35.01], [-4.89, 10.96, 35.02], [0.66, 6.6, 32.83], [2.91, 7.5, 33.01], [2.67, 6.07, 30.92], [-4.83, 10.88, 30.91], [1.27, 5.23, 28.97], [2.19, 7.35, 29.02], [-2.23, 6.44, 49.69], [-2.86, 4.45, 50.84], [-6.48, 6.77, 48.88], [-4.1, 7.71, 48.77], [-2.74, 6.68, 47.08], [-2.76, 4.27, 46.72], [-6.02, 6.6, 44.88], [-3.77, 7.56, 44.88], [-2.69, 6.6, 42.9], [-2.66, 4.16, 42.91], [-6.02, 6.6, 40.93], [-3.77, 7.56, 40.94], [-2.69, 6.6, 38.96], [-2.66, 4.16, 38.96], [-6.02, 6.6, 36.99], [-3.77, 7.56, 36.99], [-2.69, 6.6, 35.01], [-2.66, 4.16, 35.02], [-6.04, 6.75, 32.75], [-3.82, 7.62, 33.11], [-2.98, 6.66, 30.82], [-2.94, 4.3, 31.53], [-5.43, 6.68, 30.13], [-3.74, 7.84, 28.86], [-6.68, 9.85, 49.69], [-7.31, 7.85, 50.84], [-2.04, 3.37, 48.88], [0.35, 4.31, 48.77], [1.71, 3.28, 47.08], [-7.21, 7.67, 46.72], [-1.58, 3.2, 44.88], [0.67, 4.16, 44.88], [1.76, 3.2, 42.9], [-7.11, 7.56, 42.91], [-1.58, 3.2, 40.93], [0.67, 4.16, 40.94], [1.76, 3.2, 38.96], [-7.11, 7.56, 38.96], [-1.58, 3.2, 36.99], [0.67, 4.16, 36.99], [1.76, 3.2, 35.01], [-7.11, 7.56, 35.02], [-1.47, 3.1, 33.06], [0.68, 4.18, 33.09], [1.73, 3.49, 30.86], [-7.33, 7.74, 31.04], [-2.6, 4.36, 29.22], [-0.21, 3.5, 29.45]], "relaxed_positions_A": [[-1.49, 10.86, 6.76], [-3.52, 12.74, 7.45], [-4.31, 6.54, 8.4], [-2.17, 11.75, 7.9], [-5.6, 6.2, 8.64], [-3.75, 7.59, 9.1], [-2.9, 11.06, 9.3], [-1.25, 9.41, 9.58], [-2.23, 10.25, 10.28], [-4.48, 8.53, 10.33], [-3.24, 9.44, 11.01], [-1.5, 11.01, 11.31], [-0.73, 7.6, 11.55], [-3.45, 12.81, 11.81], [-4.45, 6.8, 12.54], [-6.67, 5.1, 12.54], [-5.44, 6.01, 13.27], [-3.71, 7.6, 13.53], [-2.96, 11.01, 13.77], [-1.23, 9.41, 14.03], [-2.22, 10.21, 14.76], [-4.45, 8.51, 14.76], [-3.22, 9.41, 15.5], [-1.49, 11.01, 15.76], [-0.73, 7.6, 16.0], [-3.46, 12.81, 16.25], [-4.45, 6.8, 16.99], [-2.22, 11.91, 16.99], [-5.44, 6.01, 17.72], [-3.71, 7.6, 17.98], [-2.96, 11.01, 18.22], [-1.23, 9.41, 18.48], [-2.22, 10.21, 19.21], [-4.45, 8.51, 19.21], [-3.22, 9.41, 19.95], [-1.49, 11.01, 20.2], [-0.73, 7.6, 20.44], [-3.46, 12.81, 20.7], [-4.46, 6.79, 21.43], [-2.23, 11.9, 21.43], [-5.45, 6.0, 22.16], [-3.73, 7.57, 22.44], [-2.97, 10.98, 22.64], [-1.22, 9.4, 22.93], [-2.22, 10.21, 23.66], [-4.43, 8.5, 23.65], [-3.2, 9.38, 24.38], [-1.54, 11.03, 24.63], [-0.67, 7.6, 24.88], [-7.66, 6.3, 25.22], [-4.57, 6.55, 25.63], [-2.32, 11.77, 25.99], [-5.36, 5.85, 26.5], [-3.14, 10.85, 27.04], [-5.94, 10.86, 6.76], [0.92, 5.93, 7.45], [-4.31, 13.34, 8.4], [2.28, 4.95, 7.9], [3.29, 6.2, 8.64], [-8.19, 7.59, 9.1], [1.55, 4.26, 9.3], [-5.69, 9.41, 9.58], [2.21, 3.44, 10.28], [-0.03, 1.73, 10.33], [1.21, 2.64, 11.01], [-5.95, 11.01, 11.31], [-5.18, 7.6, 11.55], [0.99, 6.01, 11.81], [0.0, 0.0, 12.54], [2.22, 5.1, 12.54], [3.46, 6.01, 13.27], [-8.16, 7.6, 13.53], [1.49, 4.2, 13.77], [-5.68, 9.41, 14.03], [2.22, 3.4, 14.76], [0.0, 1.7, 14.76], [1.23, 2.6, 15.5], [-5.94, 11.01, 15.76], [-5.18, 7.6, 16.0], [0.99, 6.01, 16.25], [0.0, 0.0, 16.99], [2.22, 5.1, 16.99], [3.46, 6.01, 17.72], [-8.16, 7.6, 17.98], [1.49, 4.2, 18.22], [-5.68, 9.41, 18.48], [2.22, 3.4, 19.21], [0.0, 1.7, 19.21], [1.23, 2.6, 19.95], [-5.94, 11.01, 20.2], [-5.18, 7.6, 20.44], [0.99, 6.01, 20.7], [4.45, 6.81, 21.43], [2.23, 5.11, 21.42], [3.45, 6.01, 22.16], [-8.17, 7.63, 22.41], [1.5, 4.19, 22.64], [-5.67, 9.4, 22.94], [2.25, 3.44, 23.67], [0.03, 1.78, 23.62], [1.25, 2.64, 24.39], [-5.94, 11.07, 24.6], [-5.15, 7.59, 24.91], [1.23, 6.26, 25.28], [-4.51, 13.41, 25.51], [2.27, 5.01, 26.0], [3.65, 5.93, 26.43], [1.63, 4.13, 27.18], [-1.49, 4.06, 6.76], [-3.52, 5.93, 7.45], [0.14, 6.54, 8.4], [-2.17, 4.95, 7.9], [-1.15, 6.2, 8.64], [0.7, 7.59, 9.1], [-2.9, 4.26, 9.3], [-1.25, 2.6, 9.58], [-2.23, 3.44, 10.28], [-0.03, 8.53, 10.33], [-3.24, 2.64, 11.01], [-1.5, 4.21, 11.31], [-0.73, 0.8, 11.55], [-3.45, 6.01, 11.81], [0.0, 6.8, 12.54], [-2.22, 5.1, 12.54], [-0.99, 6.01, 13.27], [0.73, 7.6, 13.53], [-2.96, 4.2, 13.77], [-1.23, 2.6, 14.03], [-2.22, 3.4, 14.76], [0.0, 8.51, 14.76], [-3.22, 2.6, 15.5], [-1.49, 4.2, 15.76], [-0.73, 0.8, 16.0], [-3.46, 6.01, 16.25], [0.0, 6.8, 16.99], [-2.22, 5.1, 16.99], [-0.99, 6.01, 17.72], [0.73, 7.6, 17.98], [-2.96, 4.2, 18.22], [-1.23, 2.6, 18.48], [-2.22, 3.4, 19.21], [0.0, 8.51, 19.21], [-3.22, 2.6, 19.95], [-1.49, 4.2, 20.2], [-0.73, 0.8, 20.44], [-3.46, 6.01, 20.7], [0.0, 6.8, 21.43], [-2.22, 5.11, 21.43], [-0.99, 6.01, 22.16], [0.74, 7.6, 22.42], [-2.96, 4.25, 22.69], [-1.21, 2.69, 22.96], [-2.23, 3.47, 23.71], [0.03, 8.53, 23.63], [-3.22, 2.62, 24.4], [-1.56, 4.27, 24.72], [-0.69, 0.84, 24.85], [-3.26, 6.28, 25.39], [-0.05, 6.58, 25.59], [-2.23, 5.05, 26.11], [-0.81, 5.94, 26.54], [-2.85, 4.22, 27.36], [-0.02, 9.78, 49.66], [-0.65, 7.79, 50.82], [-4.28, 10.11, 48.86], [-1.89, 11.05, 48.74], [-0.53, 10.02, 47.05], [-0.55, 7.61, 46.69], [-3.81, 9.94, 44.85], [-1.57, 10.9, 44.86], [-0.48, 9.94, 42.88], [-0.45, 7.5, 42.88], [-3.81, 9.94, 40.91], [-1.57, 10.9, 40.91], [-0.48, 9.94, 38.93], [-0.45, 7.5, 38.94], [-3.81, 9.94, 36.96], [-1.57, 10.9, 36.97], [-0.48, 9.94, 34.99], [-0.45, 7.5, 34.99], [-3.89, 10.0, 32.91], [-1.72, 11.09, 33.21], [-0.84, 9.81, 31.38], [-0.71, 7.5, 31.07], [-3.27, 10.09, 29.09], [-5.62, 4.35, 29.37], [-4.47, 13.19, 49.66], [-5.1, 11.19, 50.82], [0.17, 6.71, 48.86], [2.56, 7.65, 48.74], [3.92, 6.62, 47.05], [-5.0, 11.01, 46.69], [0.63, 6.54, 44.85], [2.88, 7.5, 44.86], [3.97, 6.54, 42.88], [-4.9, 10.9, 42.88], [0.63, 6.54, 40.91], [2.88, 7.5, 40.91], [3.97, 6.54, 38.93], [-4.9, 10.9, 38.94], [0.63, 6.54, 36.96], [2.88, 7.5, 36.97], [3.97, 6.54, 34.99], [-4.9, 10.9, 34.99], [0.63, 6.57, 32.83], [2.9, 7.46, 32.98], [2.48, 6.08, 30.97], [-4.84, 10.93, 30.86], [1.1, 5.23, 29.09], [2.13, 7.27, 28.9], [-2.24, 6.38, 49.66], [-2.88, 4.39, 50.82], [-6.5, 6.71, 48.86], [-4.11, 7.65, 48.74], [-2.75, 6.62, 47.05], [-2.78, 4.21, 46.69], [-6.04, 6.54, 44.85], [-3.79, 7.5, 44.86], [-2.7, 6.54, 42.88], [-2.68, 4.09, 42.88], [-6.04, 6.54, 40.91], [-3.79, 7.5, 40.91], [-2.7, 6.54, 38.93], [-2.68, 4.09, 38.94], [-6.04, 6.54, 36.96], [-3.79, 7.5, 36.97], [-2.7, 6.54, 34.99], [-2.68, 4.09, 34.99], [-6.05, 6.71, 32.74], [-3.81, 7.6, 33.05], [-2.98, 6.58, 30.81], [-2.97, 4.24, 31.56], [-5.42, 6.63, 30.16], [-3.74, 7.77, 28.77], [-6.69, 9.78, 49.66], [-7.33, 7.79, 50.82], [-2.05, 3.31, 48.86], [0.34, 4.25, 48.74], [1.69, 3.22, 47.05], [-7.22, 7.61, 46.69], [-1.59, 3.14, 44.85], [0.66, 4.09, 44.86], [1.74, 3.14, 42.88], [-7.12, 7.5, 42.88], [-1.59, 3.14, 40.91], [0.66, 4.09, 40.91], [1.74, 3.14, 38.93], [-7.12, 7.5, 38.94], [-1.59, 3.14, 36.96], [0.66, 4.09, 36.97], [1.74, 3.14, 34.99], [-7.12, 7.5, 34.99], [-1.47, 3.06, 33.09], [0.68, 4.14, 33.06], [1.73, 3.5, 30.85], [-7.3, 7.75, 31.01], [-2.55, 4.41, 29.29], [-0.25, 3.4, 29.36]], "largest_force_eV_per_A": 0.04}, "notes_on_the_results": {"warnings": ["BAsO₄'s bare levels, and so the dipole, are those of its partly filled plane, and may be far from a real surface's. So may the line-up, where the crystals hardly bond.", "In r²SCAN's narrower gaps the two crystals' bands overlap, so charge that passes between them may make the offsets too small.", "The joined cell has rearranged, moving an atom of Cu in CuBr by 1.6 Å, and another search could end elsewhere."]}, "run_times": ["structure search with the learned potential PET-MAD and D3 (258 atoms): 951 s on 16 vCPUs (AMD EPYC).", "r²SCAN+rVV10 potentials and edges of a bulk crystal in our DFT code, 2 runs (2 to 6 atoms): 5 to 6 s each on 16 vCPUs (AMD EPYC).", "HSE06 band edges of a bulk crystal in our DFT code, 2 runs (2 to 6 atoms): 6 to 12 s each on 16 vCPUs (AMD EPYC, Intel Xeon).", "r²SCAN+rVV10 relaxation of a slab in our DFT code, 3 runs (96 to 258 atoms): 66 to 1,181 s each on 16 vCPUs (AMD EPYC, Intel Xeon).", "r²SCAN+rVV10 single point of a slab in our DFT code, 3 runs (96 to 258 atoms): 72 to 1,054 s each on 16 vCPUs (AMD EPYC, Intel Xeon)."]}